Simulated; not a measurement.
{"formula": "LaTiTa3O11", "space_group": "C2", "property": "effective masses", "method": {"name": "r²SCAN without spin–orbit coupling or phonons, as the bare bands' conductivity masses, averaged over each edge's carriers at 300 K", "program": "The DFT code and BoltzTraP2 26.3.1"}, "notes": ["A carrier's mass is the harmonic mean over directions.", "The distance to the next band is the least at one k-point, among the states within 0.1 eV of the edge.", "Spin–orbit coupling on its heavy atoms can change the masses markedly.", "Coordinates of k are in the reciprocal axes of the conventional cell.", "The remaining notes are on the crystal's structure and ground state.", "In a wide-gap oxide of Ti, V, Nb, Ta, Mo or W, the gap in r²SCAN is typically 0 to 15% below the measured edge of absorption, by our tests."], "caution": "Some of these results are doubtful; see the notes after them.", "structure": {"cell": {"a": 6.113, "b": 10.95, "c": 12.292, "beta": 90.24}, "sites": [["La", "2a", 0, 0, 0], ["La", "2b", 0, 0.3336, 0.5], ["Ti", "4c", 0.168, 0.4944, 0.2512], ["Ta", "2a", 0, 0.3356, 0], ["Ta", "2b", 0, 0.0024, 0.5], ["Ta", "4c", 0.1335, 0.1627, 0.2487], ["Ta", "4c", 0.1771, 0.8409, 0.2504], ["O", "4c", 0.0028, 0.9938, 0.7867], ["O", "4c", 0.0077, 0.3313, 0.2864], ["O", "4c", 0.1018, 0.1928, 0.0924], ["O", "4c", 0.1062, 0.1368, 0.4085], ["O", "4c", 0.1079, 0.7721, 0.7478], ["O", "4c", 0.1242, 0.5394, 0.7517], ["O", "4c", 0.1543, 0.4483, 0.0948], ["O", "4c", 0.1591, 0.8822, 0.4068], ["O", "4c", 0.2319, 0.1641, 0.7497], ["O", "4c", 0.2369, 0.8477, 0.0924], ["O", "4c", 0.2414, 0.4818, 0.4049]], "relaxed_in": "r²SCAN", "starting_structure": "a guess, made by putting other elements into another crystal's structure, and relaxing or resizing it with learned potentials"}, "values": {"electron_mass_mₑ": 6.5, "electron_masses_by_direction_mₑ": {"at 5° from [101]": 3.0, "at 21° from a": 13, "along b": 19}, "electron_density_of_states_mass_mₑ": 9.2, "effective_density_of_conduction_states_at_300_K_per_cm3": 7e+20, "conduction_bottom_at": "near k = (0.15, 1, −0.18)", "distance_to_the_next_conduction_band_eV": 0.01, "hole_mass_mₑ": 3.9, "hole_masses_by_direction_mₑ": {"along b": 1.6, "at 6° from a": 6.9, "at 6° from the normal to the ab plane": 41}, "hole_density_of_states_mass_mₑ": 4.1, "effective_density_of_valence_states_at_300_K_per_cm3": 2.1e+20, "valence_top_at": "zone-boundary point k = (0, 0, 0.5)", "distance_to_the_next_valence_band_eV": 0.0}, "ground_state": {"method": "r²SCAN", "program": "dft", "energy_above_hull_meV_per_atom": 0, "magnetic_order": "none"}, "notes_on_the_results": {"on_the_method": {"known_error": "We have no test on bands as narrow as its electrons' and holes', whose masses depend strongly on the functional, and whose real carriers often hop as small polarons."}}, "run_times": {"this_property": ["r²SCAN single point with band energies, 5 runs (32 atoms, 24 k-points): from 22 s (bands at 44 k-points) to 2.2 min (bands at 320 k-points) on 16 vCPUs (AMD EPYC), summing to 7.4 min.", "r²SCAN single point with band energies (32 atoms, 24 k-points, bands at 1 k-point): 23 s on 4 vCPUs (AMD EPYC).", "BoltzTraP2, band interpolation and Boltzmann transport (32 atoms, 11 bands, 550 irreducible k-points): 8 s on 4 vCPUs (AMD EPYC).", "Together these used 2.0 vCPU-hours."]}}